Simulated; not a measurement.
{"formula": "Sc5Al3C4", "space_group": "P4/mbm", "property": "plasma frequency and Fermi velocity", "method": {"name": "r²SCAN", "program": "The DFT code and BoltzTraP2 26.3.1", "known_error": "In our tests on 28 metals, its plasma frequencies missed the measured ones by 13% in the median and were mostly too high, most of all in the magnets Fe and FeSn, at 1.7 and 2.6 times the measured."}, "notes": ["BoltzTraP2 interpolated the bands from 180 irreducible k-points. The sums over the Fermi surface are at 300 K, without spin–orbit coupling. The plasma frequency is Drude's, unscreened. All electrons are taken to have one mean free path λ, which isn't calculated. Correlations that make electrons heavier are left out."], "values": {"plasma_frequency_eV": 2.21, "rms_fermi_velocity_1e5_m_per_s": 3.16, "resistivity_times_mean_free_path_1e-16_ohm_m2": 36.0, "lowest_plasma_frequency_eV": 1.92, "highest_plasma_frequency_eV": 2.7, "resistivity_times_mean_free_path_along_best_axis_1e-16_ohm_m2": 28.5, "resistivity_times_mean_free_path_along_worst_axis_1e-16_ohm_m2": 41.5}, "structure": {"cell": {"a": 10.289, "c": 3.305}, "sites": [["Sc", "2c", 0, 0.5, 0.5], ["Sc", "8i", 0.049, 0.2369, 0], ["Al", "2b", 0, 0, 0.5], ["Al", "4h", 0.2029, 0.7029, 0.5], ["C", "4g", 0.1244, 0.6244, 0], ["C", "4h", 0.3411, 0.8411, 0.5]], "relaxed_in": "r²SCAN", "starting_structure": "a guess, made by putting other elements into another crystal's structure, and relaxing or resizing it with learned potentials"}, "ground_state": {"method": "r²SCAN", "program": "dft", "energy_above_hull_meV_per_atom": 0, "magnetic_order": "none"}, "notes_on_the_results": {"notes": ["The plasma frequency is 1.92 eV in the ab plane and 2.70 along c, with a root mean square of 2.21. On their own k-mesh, these sums have 0.27 states per eV and atom at the Fermi level.", "The resistivity times λ is 41.5 × 10⁻¹⁶ Ω m² in the ab plane and 28.5 along c, with a harmonic mean of 36.0."]}, "run_times": {"this_property": ["r²SCAN single point with band energies, 5 runs (24 atoms, 126 k-points): from 10 s (bands at 36 k-points) to 30 s (bands at 320 k-points) on 16 vCPUs (AMD EPYC), summing to 1.8 min.", "BoltzTraP2, band interpolation and Boltzmann transport, 3 runs (24 atoms): from 3 s (5 bands, 36 irreducible k-points) to 3 s (6 bands, 180 irreducible k-points) on 4 vCPUs (AMD EPYC), summing to 9 s.", "Together these used 29 vCPU-minutes."]}}